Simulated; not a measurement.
{"formula": "VFePt2", "space_group": "Pmmn", "property": "magnetic ground state among collinear orders", "method": {"name": "r²SCAN", "program": "dft", "known_error": "On metals of V to Ni other than oxides and halides in our tests, it told rightly whether a magnet has a net moment or is an antiferromagnet in 82 of 96, made strong magnets' net moments 14% too large on average, and gave moments to 13 of 22 that have no magnetic order. Its competing phases and elements may have used any of our builds. Put on one zero, their energies agreed within 0.13 meV per atom in nine of ten, but about one magnetic run in fifty ended in another state."}, "notes": ["The moments are spins alone, and a site's is that within a sphere whose radius is about 0.4 of its atom's shortest bond.", "The values with spin–orbit coupling rest on a further run, with no atom moved and the spins started along c. All the others leave it out.", "Moments that are too large can reverse the polarisation's sign, as they do in iron.", "In our tests r²SCAN made most magnetic metals' net moments too large, a few by over half. A weak moment can be several times too large, and even a large one may not be real."], "caution": "Some of these results are doubtful; see the notes after them.", "structure": {"origin_choice": 2, "cell": {"a": 4.377, "b": 5.423, "c": 4.737}, "sites": [["V", "2a", 0.25, 0.25, 0.1675], ["Fe", "2b", 0.25, 0.75, 0.1676], ["Pt", "4e", 0.25, 0.0001, 0.6789]], "relaxed_in": "r²SCAN", "starting_structure": "a guess, made by putting other elements into another crystal's structure, and relaxing or resizing it with learned potentials"}, "values": {"magnetic_order": "ferrimagnetic", "kind_of_order_is_decided_in_this_method": true, "net_moment_μB_per_formula_unit": 1.59, "magnetisation_T": 0.33, "site_moments_μB": {"V": -1.58, "Fe": 3.17, "Pt": 0.18}, "spin_polarisation_at_fermi_level_percent": -3, "with_spin_orbit": {"sizes_of_spin_moments_μB": {"V": 1.55, "Fe": 3.16, "Pt": 0.17}, "net_spin_moment_μB_per_formula_unit": 1.61}, "without_it_on_the_same_k_points": {"sizes_of_spin_moments_μB": {"V": 1.58, "Fe": 3.17, "Pt": 0.18}, "net_spin_moment_μB_per_formula_unit": 1.59}, "list_of_orders": [{"order": "the ground state's order (spins opposed in all of the Fe–V pairs at 2.71 Å, all at 3.84 Å and none of the V–V pairs at 4.74 Å)", "energy_meV_per_magnetic_atom": 0}, {"order": "spins opposed in all of the Fe–V pairs at 2.71 Å, none at 3.84 Å and all of the V–V pairs at 4.74 Å", "energy_meV_per_magnetic_atom": 52}, {"order": "spins opposed in 3/4 of the Fe–V pairs at 2.71 Å, all at 3.84 Å and none of the V–V pairs at 4.74 Å", "energy_meV_per_magnetic_atom": 112}]}, "ground_state": {"method": "r²SCAN", "program": "dft", "energy_above_hull_meV_per_atom": 0}, "notes_on_the_results": {"notes": ["By their coarse meshes of k-points, the list's energies can be several meV off.", "The polarisation is averaged over about 0.1 eV, and is negative since it favours the minority spin.", "Spins are opposed in all of the Fe–V pairs at 2.71 Å and in none of the Fe–Fe pairs at 3.83 Å.", "This is the lowest state found from 21 collinear starts. The list's distances and energies, per V or Fe atom, are from rougher runs with fewer k-points, on the structure relaxed from parallel spins. Some spins of a parallel start turned over by themselves, so there is no relaxed parallel state to compare with. The list leaves out further states, from +124 up."]}}